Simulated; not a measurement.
{"title": "Ordered monolayers of R–SH (R = biphenyl-4-yl) on bare monoclinic HfO₂(-111)", "method": "Plane-wave PAW DFT in VASP 6.6.1, at 0 K with no vibrations. rev-vdW-DF2 relaxed the structures, and r²SCAN+rVV10, optB88-vdW and BEEF-vdW are single points on those. The three vdW-DFs use VASP's recommended PAW datasets at 500 eV, and r²SCAN+rVV10 harder ones at 600 eV. The single points have real-space projectors, a dipole correction and on a metal a finer mesh of k-points than the relaxations. Smearing is Gaussian, of 0.15 eV on a metal and otherwise 0.03, and energies are extrapolated to none. At each density, rigid molecules with extended chains were packed from random starts, the learned potential PET-MAD-S with D3 relaxed and varied the best of those, and DFT relaxed the lowest few. The free molecule is the lowest of up to four conformers, with its chain extended. A second search on the potential began from the lowest arrangements of the heads and their protons that it had found with ethyl tails.", "known_errors": "This kind of calculation missed our marks against measured monolayers, each of which was compared at its measured density, or else at the one with the lowest energy per molecule. For 33 layers the change of work function was off by 0.5 to 0.6 eV (69 to 87%, by the functional), mostly too negative, which is about as poor as guessing one value. Only 8 of those were measured from a clean face, and there rev-vdW-DF2 was off by 0.4 eV (56%). The tilts of 22 were off by 23° (109%), mostly too large. The thicknesses of 13 were off by 18%, and the densities of 18 by 19%, both mostly too small. The energies are unchecked. A second, harder search of 55 random layers found a packing over 0.1 eV lower for 3 of them, by up to 0.3 eV (16%). It moved their changes of work function, which depend strongly on the packing, by about 0.14 eV (12%) on average, and by up to 1.6 eV. Finer k-points moved 16 layers' energies by at most 0.02 eV (0.3% on average). The layer is a perfect crystal with at most three molecules in its cell, on a flat face. So small a cell can space the heads unevenly, which overstates a layer's crowding. A real layer has disordered chains, domains and pinholes, and may rebuild the face, as thiolates do on Cu, Ag and Au by binding adatoms. The search started from the stated form of the head, with acidic protons free to move, so another form may be lower. No barrier to forming the layer, or to its falling apart, was calculated. The energies leave out the entropy that a gas loses on binding, and any solvent, so they don't by themselves say which density forms. ", "face": {"name": "bare monoclinic HfO₂(-111)", "made": "The slab was cut from the bulk crystal, with 3 trilayers, of which the lowest is held. Its back is bare and relaxed. It keeps the lattice constants of r²SCAN+rVV10, and was relaxed again in each layer's own cell."}, "molecule": {"formula": "C₁₂H₁₀S", "smiles": "Sc1ccc(cc1)c1ccccc1", "R": "biphenyl-4-yl"}, "equation": "R–SH → RS* + H*", "notation": "* marks what is on the face, and a negative energy is downhill from the clean face and the gas. The H* is on one of the face's anions. A tilt is from the face's normal, and the thickness runs from the clean face's highest atom to each molecule's highest, both other than H, and is averaged over the cell's molecules. The change of work function is that of the vacuum level over the face, against that under the slab. It leaves out band bending.", "layers": [{"molecules_per_nm²": 4.58, "area_per_molecule_Å²": 21.8, "molecules_in_the_cell": 2, "k_points": "3×3", "energy_of_the_equation_per_molecule_eV": {"rev-vdW-DF2": -1.58, "r²SCAN+rVV10": -1.75, "optB88-vdW": -1.89, "BEEF-vdW": -1.0}, "energy_per_area_in_rev-vdW-DF2_eV_per_nm²": -7.2, "change_of_work_function_eV": {"rev-vdW-DF2": -1.16, "r²SCAN+rVV10": -1.17, "optB88-vdW": -1.15, "BEEF-vdW": -1.06}, "tilt_of_each_tail_degrees": [18, 20], "thickness_Å": 9.7, "each_molecule's_bonds_to_the_face_Å": ["S–Hf 2.90", "S–Hf 2.69, S–Hf 3.36"], "packings_relaxed_with_the_potential": 343, "DFT's_other_packings_above_it_eV_per_molecule": [0.06, 0.11, 0.27], "notes_on_the_results": {"doubts": ["Protons moved as it relaxed. In each cell the molecules have given 1 to the face, where by the equation they give 2. The values are of the relaxed structure."]}}, {"molecules_per_nm²": 2.29, "area_per_molecule_Å²": 43.7, "molecules_in_the_cell": 1, "k_points": "3×3", "energy_of_the_equation_per_molecule_eV": {"rev-vdW-DF2": -2.33, "r²SCAN+rVV10": -2.63, "optB88-vdW": -2.59, "BEEF-vdW": -1.76}, "energy_per_area_in_rev-vdW-DF2_eV_per_nm²": -5.3, "change_of_work_function_eV": {"rev-vdW-DF2": -0.67, "r²SCAN+rVV10": -0.63, "optB88-vdW": -0.66, "BEEF-vdW": -0.59}, "tilt_of_each_tail_degrees": [57], "thickness_Å": 5.9, "each_molecule's_bonds_to_the_face_Å": ["S–Hf 2.69, S–Hf 2.82"], "packings_relaxed_with_the_potential": 191, "DFT's_other_packings_above_it_eV_per_molecule": [0.01, 0.11, 0.11]}], "between_the_densities": {"molecules_per_nm²_with_the_lowest_energy_per_molecule": {"rev-vdW-DF2": 2.29, "r²SCAN+rVV10": 2.29, "optB88-vdW": 2.29, "BEEF-vdW": 2.29}, "one_density_is_within_0.05_eV_of_the_lowest_in_every_method": true, "energy_of_each_added_molecule_eV": {"from 2.29 to 4.58 per nm²": {"rev-vdW-DF2": -0.8, "r²SCAN+rVV10": -0.9, "optB88-vdW": -1.2, "BEEF-vdW": -0.2}}, "note": "An added molecule's energy is a small difference between two layers, which magnifies their errors several times."}, "structure_of_one_layer": {"molecules_per_nm²": 4.58, "cell_Å": [[6.265, 3.678, 0.0], [-5.605, 3.678, 0.0], [0.0, 0.0, 36.0]], "atoms_Å": ["O -3.95 3.17 1.00 held", "O 4.99 4.09 1.45 held", "O -1.22 4.18 1.55 held", "Hf -2.43 2.31 1.90 held", "O 2.56 4.31 1.95 held", "Hf 3.79 2.56 2.16 held", "Hf 0.65 3.77 2.45 held", "O 1.77 1.99 2.14 held", "Hf -5.03 3.99 2.42 held", "O 0.22 5.78 2.94 held", "O -0.57 2.21 3.15 held", "O -3.36 3.06 3.49 held", "O 3.73 2.91 4.13", "O 1.03 3.85 4.50", "O 0.23 0.27 4.74", "Hf -0.12 5.71 5.05", "O -1.39 4.10 5.21", "Hf -0.28 2.26 5.29", "Hf -3.34 3.50 5.49", "O -2.21 1.68 5.57", "Hf 2.77 3.79 5.75", "O 1.79 1.83 6.04", "O 1.63 5.60 6.27", "O 4.47 2.88 6.62", "O -0.22 2.73 7.32", "O -2.98 3.55 7.64", "O 2.43 3.70 7.86", "Hf 1.50 1.72 8.17", "O -5.40 3.82 8.28", "Hf 2.01 5.68 8.47", "Hf 4.50 3.24 8.59", "O 0.07 5.08 8.71", "Hf -1.24 3.50 8.89", "O -2.27 1.56 9.20", "O -2.34 5.37 9.25", "O 0.43 2.52 9.83", "S -1.50 4.46 11.62", "C -1.31 3.71 13.22", "C -2.12 4.20 14.25", "C -1.93 3.77 15.55", "C -0.94 2.83 15.87", "C -0.16 2.31 14.83", "C -0.33 2.75 13.51", "C -0.72 2.45 17.29", "C -0.72 3.44 18.28", "C -0.56 3.11 19.62", "C -0.39 1.77 20.00", "C -0.38 0.78 19.01", "C -0.54 1.12 17.67", "H -2.90 4.93 14.01", "H -2.58 4.14 16.35", "H 0.61 1.57 15.05", "H 0.32 2.37 12.72", "H -0.80 4.49 17.99", "H -0.54 3.89 20.38", "H -0.26 1.50 21.05", "H -0.27 -0.27 19.29", "H -0.59 0.34 16.91", "S 1.41 6.82 10.82", "C 1.65 6.02 12.38", "C 2.62 5.04 12.63", "C 2.81 4.55 13.93", "C 2.03 5.01 15.01", "C 1.01 5.94 14.73", "C 0.82 6.43 13.44", "C 2.27 4.58 16.40", "C 2.56 3.24 16.71", "C 2.73 2.83 18.03", "C 2.65 3.76 19.07", "C 2.40 5.10 18.78", "C 2.19 5.50 17.46", "H 3.27 4.70 11.82", "H 3.60 3.82 14.12", "H 0.34 6.25 15.53", "H 0.03 7.16 13.24", "H 2.62 2.51 15.90", "H 2.89 1.77 18.26", "H 2.79 3.43 20.11", "H 2.37 5.84 19.58", "H 2.00 6.55 17.24", "H -2.20 11.71 11.54", "H 0.31 1.82 10.51"]}, "run_times": ["rev-vdW-DF2 relaxation of a molecule in VASP, with the learned potential PET-MAD-S choosing the steps (23 atoms): 359 s on 32 vCPUs (AMD EPYC).", "single points of a molecule in VASP, in rev-vdW-DF2, optB88-vdW, BEEF-vdW (23 atoms): 350 s on 32 vCPUs (AMD EPYC).", "single points of a molecule in VASP, in r²SCAN+rVV10 (23 atoms): 216 s on 32 vCPUs (Intel Xeon).", "search over packings with the learned potential PET-MAD-S and D3, 6 runs (54 to 82 atoms): 282 to 750 s each on 32 vCPUs (AMD EPYC, Intel Xeon).", "rev-vdW-DF2 relaxation in VASP, with the learned potential PET-MAD-S choosing the steps, 8 runs (59 to 82 atoms): 380 to 2,131 s each on 32 vCPUs (AMD EPYC).", "rev-vdW-DF2 relaxation in VASP, with the learned potential PET-MAD-S choosing the steps, 3 runs (36 atoms): 639 to 818 s each on 16 vCPUs (AMD EPYC, Intel Xeon).", "single points in VASP, in rev-vdW-DF2, optB88-vdW, BEEF-vdW, 2 runs (59 to 82 atoms): 324 to 456 s each on 32 vCPUs (AMD EPYC).", "single points in VASP, in r²SCAN+rVV10, 3 runs (36 to 82 atoms): 719 to 1,269 s each on 32 vCPUs (AMD EPYC).", "single points in VASP, in rev-vdW-DF2, with spin, 2 runs (59 to 82 atoms): 380 to 695 s each on 32 vCPUs (AMD EPYC).", "single points in VASP, in rev-vdW-DF2, optB88-vdW, BEEF-vdW (36 atoms): 701 s on 16 vCPUs (AMD EPYC).", "search over packings with the learned potential PET-MAD-S and D3, 6 runs (45 to 59 atoms): 170 to 337 s each on 16 vCPUs (AMD EPYC, Intel Xeon)."]}